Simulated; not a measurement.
{"material": "P2₁/c MoO₂(010) on P6₃/mmc GaS(0001)", "family": "metals on semiconductors and insulators", "design": {"substrate": "GaS", "film": "MoO2", "fit": 1}, "method": "One abrupt interface between two stoichiometric slabs in vacuum, at 0 K, with the film strained to the substrate. Indices are on the axes of each space group's standard setting. Each crystal was relaxed beforehand in r²SCAN+rVV10 in VASP. The learned potential PET-MAD ranked its faces and endings, and with D3 chose the arrangement, and but for magnetic metals and some other magnets set the film's thinning and inner displacements and each slab's far face, which DFT holds as they are. r²SCAN+rVV10 in our DFT code (PAW, 480 eV, dipole correction) relaxed up to 6 Å on each side of the interface, and the same atoms of each slab alone, for up to three pairs of endings. The values are those of the pair with the highest work of separation less the cost of its two cuts, which is the potential's less what the bare slabs gain in DFT. Band edges are those of the unstrained bulk crystals in HSE06, plus any spin–orbit shift from r²SCAN in VASP, lined up by the atoms' potentials in each slab's middle, and followed to the interface along any field there.", "check_against_measurements": {"summary": "The barriers were compared with published measurements on 249 pairs, whatever face was measured and with a pair's two barriers related by its measured gap, and were 0.45 eV off for electrons and 0.53 for holes (root mean square), with the largest misses on wide gaps. Their differences between two substrates under one metal beat predicting none, though for electrons only narrowly without the gaps of over 5 eV, but those between two metals on one substrate didn't: they were 0.44 eV off against 0.38, though 70% of those measured at 0.2 eV or more had the right sign. The works were compared with those of 62 pairs, mostly from liquid drops on ceramics or glass and then raised by 28% (the median by which the solid metals' calculated surface energies exceed their liquids' measured surface tensions), and were 0.76 J/m² too high on average, most of all on nitrides, SiC and diamond, and their differences were worse than predicting none (1.04 against 0.54 J/m²). The dipole is unchecked. Where two metals' barriers were calculated to differ by 0.65 eV or more, the measured difference was typically a third of that, so a ranking of metals is the calculation's, and may not hold in real contacts. The 25 electron barriers that were calculated at 0.6 eV or less, with 1.5 eV or more for holes, were 0.5 eV too low on average. About a fifth of the library was added after this comparison: most of its magnets, ordered alloys and semimetals, every crystal of over 24 atoms, and those with Pr, Nd or a noble gas. Eleven electron barriers with those metals, seven of them Cr's, were then 0.77 eV off, or 0.43 without Cr on BN, which was 2.2 eV too low. Three more were stopped unfinished.", "properties": {"electron barrier": {"bar": "missed, with an error in a change of substrate of 0.63 eV, against a bar of 0.40 and 1.31 for predicting no change", "least_change_taken_as_resolved": "0.65 eV"}, "hole barrier": {"bar": "missed, with an error in a change of substrate of 0.80 eV, against a bar of 0.40 and 1.71 for predicting no change", "least_change_taken_as_resolved": "0.8 eV"}}, "failed": {"a barrier's change between two metals on one substrate": "an error of 0.44 eV, against a bar of 0.40 and 0.38 for predicting no change", "work of separation": "an error in a change of 1.04 J/m², against a bar of 0.45 and 0.54 for predicting no change"}}, "known_limit": "Against measurements of liquid metals on crystals with a gap, this method's works of separation did worse than predicting no change. They are those of ideal, clean faces, and can be many times the measured ones, above all on diamond, SiC and nitrides.", "warnings": ["MoO₂ is taken to have no magnetic order, and so has no spin here, whether or not r²SCAN would give it a moment.", "Nothing tests how far the two crystals would react in time, or whether this interface could be grown. Other faces, endings or oxygen contents can give very different values."], "caution": "Some of these results are doubtful; see the notes after them.", "substrate": {"formula": "GaS", "space_group": "P6_3/mmc", "lattice_lengths_A": [3.578, 3.578, 15.471], "face": "(0001)", "cells_in_the_ending": 1, "outer_planes_before_relaxing": "S, Ga at 1.1 Å", "on_the_relaxed_bare_face": "each element's outermost atom lies at a depth of 0.0 Å for S and 1.1 Å for Ga", "hse06_gap_eV": 2.28, "r2scan_rvv10_gap_without_spin_orbit_coupling_eV": 1.82, "spin_orbit_coupling_included": true, "bare_ionisation_energy_eV": 6.06, "bare_electron_affinity_eV": 3.79}, "film": {"formula": "MoO2", "space_group": "P2_1/c", "lattice_lengths_A": [5.534, 4.865, 5.636], "face": "(010)", "cells_in_the_ending": 1, "outer_planes_before_relaxing": "O₂, Mo₂ at 1.1 Å, O₂ at 2.1 Å, O₂ at 2.5 Å", "on_the_relaxed_bare_face": "each element's outermost atom lies at a depth of 0.0 Å for O and 1.3 Å for Mo", "note": "The lattice lengths are the unstrained crystal's, and the bare levels the strained film's.", "bare_work_function_eV": 6.18}, "fit": "3 cells of MoO₂(010) on 7 of GaS(0001), with [201] along [5-4-10], in 77.6 Å² and 174 atoms; the film is strained by −1.0% and −3.1% in the plane and +2.5% along its normal", "values": {"electron_barrier_eV": 2.12, "hole_barrier_eV": 0.15, "work_of_separation_J_per_m2": 0.2, "shortest_distance_across_A": 3.06, "interface_dipole_eV": 0.27}, "standard_errors": {"electron_barrier_eV": 0.2, "hole_barrier_eV": 0.2, "interface_dipole_eV": 0.2}, "definitions": {"electron_barrier_eV": "The substrate's conduction edge less the Fermi level.", "hole_barrier_eV": "The Fermi level less the substrate's valence edge.", "work_of_separation_J_per_m2": "The energy to part the interface into two relaxed slabs, with the film still strained.", "shortest_distance_across_A": "The shortest distance between an atom of the substrate and one of the film.", "interface_dipole_eV": "How far joining raises the film's levels against the substrate's, from where a common vacuum level puts them.", "standard_errors": "Rough allowances for tied endings, a field in a slab, charge in r²SCAN's bands or a semimetal's gap on the k-mesh. They aren't statistical, and leave out the method's own error."}, "search": ["the learned potential PET-MAD, with D3's dispersion, relaxed 32 placings, and has a work of separation of 0.21 J/m² for this one", "GaS ends, before relaxing and in one cell of its face, in S, Ga at 1.1 Å", "MoO₂ ends, before relaxing and in one cell of its face, in O₂, Mo₂ at 1.1 Å, O₂ at 2.1 Å, O₂ at 2.5 Å"], "other_endings": [], "bonding": "shortest distance across 3.06 Å (O–S, the film's atom first); contacts within 1.17 times their covalent radii and 0.7 Å of both atoms' shortest: none", "structure": {"cell_A": [[-1.789, 9.297, 0.0], [-7.157, -6.198, 0.0], [0.0, 0.0, 50.4]], "symbols": "S Ga Ga S S Ga Ga S S Ga Ga S S Ga Ga S S Ga Ga S S Ga Ga S S Ga Ga S S Ga Ga S S Ga Ga S S Ga Ga S S Ga Ga S S Ga Ga S S Ga Ga S S Ga Ga S S Ga Ga S S Ga Ga S S Ga Ga S S Ga Ga S S Ga Ga S S Ga Ga S S Ga Ga S O O Mo Mo O O O O Mo Mo O O O O Mo Mo O O O O Mo Mo O O O O Mo Mo O O O O Mo Mo O O O O Mo Mo O O O O Mo Mo O O O O Mo Mo O O O O Mo Mo O O O O Mo Mo O O O O Mo Mo O O O O Mo Mo O O O O Mo Mo O O O O Mo Mo O O", "substrate_atoms": 84, "positions_from_the_learned_potential_A": [[-5.37, -1.03, 7.4], [-3.58, -2.06, 8.48], [-3.58, -2.07, 10.93], [-5.37, -1.03, 12.0], [-3.58, -2.07, 15.15], [-5.37, -1.03, 16.23], [-5.37, -1.03, 18.67], [-3.58, -2.07, 19.74], [-5.37, -1.03, 22.89], [-3.58, -2.06, 23.97], [-3.57, -2.06, 26.42], [-5.37, -1.03, 27.49], [-7.16, 2.07, 7.4], [-5.37, 1.04, 8.48], [-5.37, 1.03, 10.93], [-7.16, 2.07, 12.0], [-5.37, 1.03, 15.15], [-7.16, 2.07, 16.23], [-7.16, 2.07, 18.67], [-5.37, 1.03, 19.74], [-7.16, 2.07, 22.89], [-5.37, 1.03, 23.97], [-5.36, 1.02, 26.41], [-7.15, 2.06, 27.47], [-3.58, 2.07, 7.4], [-1.79, 1.04, 8.48], [-1.79, 1.03, 10.93], [-3.58, 2.07, 12.0], [-1.79, 1.03, 15.15], [-3.58, 2.07, 16.23], [-3.58, 2.07, 18.67], [-1.79, 1.03, 19.74], [-3.58, 2.07, 22.89], [-1.79, 1.03, 23.98], [-1.78, 1.03, 26.43], [-3.59, 2.07, 27.46], [-5.37, 5.17, 7.4], [-3.58, 4.13, 8.48], [-3.58, 4.13, 10.93], [-5.37, 5.16, 12.0], [-3.58, 4.13, 15.15], [-5.37, 5.16, 16.23], [-5.37, 5.16, 18.67], [-3.58, 4.13, 19.74], [-5.37, 5.16, 22.89], [-3.58, 4.13, 23.96], [-3.58, 4.12, 26.38], [-5.35, 5.16, 27.46], [-7.16, -4.13, 7.4], [-7.16, 4.13, 8.48], [-7.15, 4.13, 10.93], [-7.16, -4.13, 12.0], [-7.16, 4.13, 15.15], [-7.16, -4.13, 16.23], [-7.16, -4.13, 18.67], [-7.16, 4.13, 19.74], [-7.16, -4.13, 22.89], [-7.16, 4.13, 23.97], [-7.15, 4.13, 26.42], [-7.15, -4.14, 27.51], [-1.79, 5.17, 7.4], [-7.16, -2.06, 8.48], [-7.15, -2.07, 10.93], [-1.79, 5.16, 12.0], [-7.16, -2.07, 15.15], [-1.79, 5.16, 16.23], [-1.79, 5.16, 18.67], [-7.16, -2.07, 19.74], [-1.79, 5.16, 22.89], [-7.15, -2.07, 23.97], [-7.14, -2.08, 26.41], [-1.8, 5.15, 27.43], [-1.79, -1.03, 7.4], [-1.79, 7.23, 8.48], [-1.79, 7.23, 10.93], [-1.79, -1.03, 12.0], [-1.79, 7.23, 15.15], [-1.79, -1.03, 16.23], [-1.79, -1.03, 18.67], [-1.79, 7.23, 19.74], [-1.79, -1.03, 22.89], [-1.79, 7.23, 23.97], [-1.79, 7.23, 26.41], [-1.78, -1.04, 27.5], [-8.15, -0.55, 43.0], [-6.88, 1.94, 42.74], [-4.3, -3.4, 41.63], [-6.83, 3.45, 41.56], [-4.83, -1.63, 40.78], [-4.05, 0.92, 40.71], [-6.68, 0.4, 40.25], [-5.63, 3.01, 40.19], [-5.95, -1.11, 39.17], [-5.25, 1.24, 39.11], [-5.54, -2.88, 38.23], [-4.49, -0.28, 38.11], [-7.2, -0.8, 37.75], [-6.45, 1.77, 37.66], [-4.36, -3.41, 36.7], [-6.81, 3.53, 36.63], [-4.73, -1.65, 35.7], [-3.98, 0.92, 35.6], [-6.68, 0.4, 35.22], [-5.63, 3.0, 35.11], [-5.92, -1.12, 34.23], [-5.22, 1.23, 34.17], [-5.52, -2.89, 33.17], [-4.49, -0.28, 33.08], [-7.11, -0.81, 32.63], [-6.34, 1.75, 32.54], [-4.34, -3.34, 31.79], [-6.89, 3.54, 31.71], [-4.28, -1.84, 30.59], [-3.01, 0.67, 30.32], [-6.36, 4.61, 43.0], [-3.3, -2.19, 42.74], [-2.51, 1.77, 41.63], [-3.25, -0.68, 41.56], [-3.04, 3.54, 40.78], [-2.26, 6.09, 40.71], [-4.89, 5.57, 40.25], [-2.05, -1.12, 40.19], [-4.16, 4.06, 39.17], [-3.46, 6.4, 39.11], [-3.75, 2.28, 38.23], [-2.7, 4.89, 38.11], [-5.41, 4.37, 37.75], [-2.87, -2.36, 37.66], [-2.57, 1.75, 36.7], [-3.23, -0.61, 36.63], [-2.94, 3.51, 35.69], [-2.2, 6.08, 35.61], [-4.9, 5.55, 35.22], [-2.05, -1.13, 35.11], [-4.13, 4.04, 34.23], [-3.44, 6.38, 34.18], [-3.73, 2.27, 33.15], [-2.7, 4.88, 33.09], [-5.32, 4.35, 32.61], [-2.76, -2.39, 32.57], [-2.54, 1.82, 31.78], [-3.28, -0.62, 31.7], [-2.48, 3.33, 30.59], [-1.2, 5.85, 30.34], [-2.79, 0.48, 43.0], [-1.51, 2.98, 42.74], [-7.88, 0.73, 41.63], [-1.46, 4.48, 41.56], [-8.41, 2.51, 40.78], [-5.84, -4.24, 40.71], [-1.31, 1.43, 40.25], [-7.42, -2.16, 40.19], [-0.58, -0.07, 39.17], [-7.04, -3.93, 39.11], [-1.97, 7.45, 38.23], [-8.07, 3.85, 38.11], [-1.83, 0.24, 37.75], [-1.08, 2.8, 37.66], [-7.93, 0.72, 36.7], [-1.44, 4.56, 36.63], [-8.31, 2.48, 35.7], [-5.78, -4.25, 35.61], [-1.32, 1.43, 35.23], [-7.42, -2.16, 35.12], [-0.55, -0.09, 34.24], [-7.02, -3.94, 34.18], [-1.95, 7.42, 33.18], [-8.06, 3.85, 33.11], [-1.73, 0.22, 32.62], [-0.97, 2.78, 32.57], [-7.92, 0.8, 31.79], [-1.49, 4.55, 31.71], [-7.99, 2.34, 30.67], [-6.64, 4.81, 30.34]], "relaxed_positions_A": [[-5.37, -1.03, 7.4], [-3.58, -2.06, 8.48], [-3.58, -2.07, 10.93], [-5.37, -1.03, 12.0], [-3.58, -2.07, 15.15], [-5.37, -1.03, 16.23], [-5.37, -1.03, 18.67], [-3.58, -2.07, 19.74], [-5.37, -1.03, 22.89], [-3.58, -2.06, 23.97], [-3.58, -2.06, 26.42], [-5.38, -1.03, 27.48], [-7.16, 2.07, 7.4], [-5.37, 1.04, 8.48], [-5.37, 1.03, 10.93], [-7.16, 2.07, 12.0], [-5.37, 1.03, 15.15], [-7.16, 2.07, 16.23], [-7.16, 2.07, 18.67], [-5.37, 1.03, 19.74], [-7.16, 2.07, 22.89], [-5.37, 1.03, 23.95], [-5.36, 1.03, 26.38], [-7.14, 2.06, 27.44], [-3.58, 2.07, 7.4], [-1.79, 1.04, 8.48], [-1.79, 1.03, 10.93], [-3.58, 2.07, 12.0], [-1.79, 1.03, 15.15], [-3.58, 2.07, 16.23], [-3.58, 2.07, 18.67], [-1.79, 1.03, 19.74], [-3.58, 2.07, 22.89], [-1.79, 1.03, 23.97], [-1.79, 1.03, 26.42], [-3.59, 2.07, 27.46], [-5.37, 5.17, 7.4], [-3.58, 4.13, 8.48], [-3.58, 4.13, 10.93], [-5.37, 5.16, 12.0], [-3.58, 4.13, 15.15], [-5.37, 5.16, 16.23], [-5.37, 5.16, 18.67], [-3.58, 4.13, 19.74], [-5.37, 5.16, 22.89], [-3.58, 4.13, 23.95], [-3.58, 4.13, 26.38], [-5.35, 5.16, 27.48], [-7.16, -4.13, 7.4], [-7.16, 4.13, 8.48], [-7.15, 4.13, 10.93], [-7.16, -4.13, 12.0], [-7.16, 4.13, 15.15], [-7.16, -4.13, 16.23], [-7.16, -4.13, 18.67], [-7.16, 4.13, 19.74], [-7.16, -4.13, 22.89], [-7.16, 4.14, 23.97], [-7.15, 4.14, 26.41], [-7.16, -4.13, 27.5], [-1.79, 5.17, 7.4], [-7.16, -2.06, 8.48], [-7.15, -2.07, 10.93], [-1.79, 5.16, 12.0], [-7.16, -2.07, 15.15], [-1.79, 5.16, 16.23], [-1.79, 5.16, 18.67], [-7.16, -2.07, 19.74], [-1.79, 5.16, 22.89], [-7.16, -2.07, 23.96], [-7.15, -2.07, 26.39], [-1.8, 5.15, 27.44], [-1.79, -1.03, 7.4], [-1.79, 7.23, 8.48], [-1.79, 7.23, 10.93], [-1.79, -1.03, 12.0], [-1.79, 7.23, 15.15], [-1.79, -1.03, 16.23], [-1.79, -1.03, 18.67], [-1.79, 7.23, 19.74], [-1.79, -1.03, 22.89], [-1.79, 7.23, 23.96], [-1.79, 7.23, 26.4], [-1.78, -1.03, 27.5], [-8.17, -0.53, 42.86], [-6.89, 1.97, 42.61], [-4.31, -3.37, 41.5], [-6.84, 3.48, 41.42], [-4.84, -1.6, 40.64], [-4.07, 0.95, 40.57], [-6.69, 0.43, 40.12], [-5.64, 3.03, 40.06], [-5.96, -1.08, 39.03], [-5.26, 1.26, 38.97], [-5.56, -2.86, 38.09], [-4.51, -0.25, 37.98], [-7.21, -0.77, 37.61], [-6.46, 1.79, 37.53], [-4.37, -3.39, 36.57], [-6.82, 3.55, 36.5], [-4.76, -1.61, 35.57], [-4.02, 0.94, 35.49], [-6.73, 0.43, 35.05], [-5.67, 3.02, 34.94], [-5.94, -1.1, 34.08], [-5.22, 1.22, 34.03], [-5.46, -2.86, 33.08], [-4.41, -0.33, 33.01], [-7.03, -0.83, 32.34], [-6.17, 1.67, 32.28], [-4.27, -3.28, 31.69], [-6.87, 3.43, 31.64], [-4.1, -1.92, 30.34], [-3.23, 0.73, 30.35], [-6.38, 4.64, 42.86], [-3.31, -2.16, 42.61], [-2.52, 1.79, 41.5], [-3.27, -0.66, 41.42], [-3.05, 3.56, 40.64], [-2.28, 6.11, 40.57], [-4.9, 5.59, 40.12], [-2.06, -1.1, 40.06], [-4.17, 4.08, 39.03], [-3.47, 6.43, 38.97], [-3.77, 2.31, 38.09], [-2.72, 4.91, 37.98], [-5.42, 4.39, 37.61], [-2.88, -2.34, 37.53], [-2.58, 1.78, 36.57], [-3.24, -0.58, 36.5], [-2.97, 3.55, 35.57], [-2.24, 6.11, 35.5], [-4.94, 5.59, 35.05], [-2.09, -1.11, 34.95], [-4.15, 4.07, 34.09], [-3.44, 6.38, 34.05], [-3.68, 2.3, 33.07], [-2.62, 4.83, 33.03], [-5.24, 4.35, 32.33], [-2.58, -2.46, 32.31], [-2.48, 1.89, 31.69], [-3.27, -0.72, 31.62], [-2.33, 3.27, 30.35], [-1.45, 5.92, 30.38], [-2.8, 0.5, 42.86], [-1.52, 3.0, 42.61], [-7.89, 0.76, 41.5], [-1.48, 4.51, 41.42], [-8.42, 2.53, 40.64], [-5.86, -4.22, 40.57], [-1.33, 1.46, 40.12], [-7.43, -2.13, 40.06], [-0.59, -0.05, 39.03], [-7.05, -3.9, 38.97], [-1.98, 7.47, 38.09], [-8.08, 3.88, 37.98], [-1.84, 0.26, 37.61], [-1.1, 2.83, 37.53], [-7.95, 0.75, 36.57], [-1.46, 4.59, 36.5], [-8.34, 2.52, 35.58], [-5.82, -4.22, 35.5], [-1.36, 1.46, 35.06], [-7.45, -2.14, 34.94], [-0.58, -0.06, 34.1], [-7.01, -3.94, 34.05], [-1.89, 7.46, 33.11], [-7.98, 3.8, 33.05], [-1.67, 0.21, 32.36], [-0.8, 2.7, 32.3], [-7.87, 0.85, 31.73], [-1.49, 4.45, 31.63], [-7.85, 2.28, 30.43], [-6.84, 4.86, 30.37]], "largest_force_eV_per_A": 0.07}, "notes_on_the_results": {"warnings": ["The Fermi level has reached r²SCAN's own valence band, whose carriers hold it back, so the barriers are less sure. The edges are read just behind the relaxed atoms."]}, "run_times": ["structure search with the learned potential PET-MAD and D3 (174 atoms): 366 s on 16 vCPUs (AMD EPYC).", "r²SCAN+rVV10 potentials and edges of a bulk crystal in our DFT code (8 atoms): 5 s on 16 vCPUs (AMD EPYC).", "HSE06 band edges of a bulk crystal in our DFT code (8 atoms): 5 s on 16 vCPUs (AMD EPYC).", "r²SCAN+rVV10 relaxation of a slab in our DFT code, 3 runs (84 to 174 atoms): 38 to 856 s each on 16 vCPUs (AMD EPYC, Intel Xeon).", "r²SCAN+rVV10 single point of a slab in our DFT code (174 atoms): 240 s on 60 vCPUs (AMD EPYC).", "r²SCAN+rVV10 single point of a slab in our DFT code, 2 runs (84 to 90 atoms): 64 to 65 s each on 16 vCPUs (AMD EPYC)."]}